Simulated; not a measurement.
{"formula": "Ba2VN3", "space_group": "Cmce", "property": "Bader charges", "method": {"name": "r²SCAN, with Bader's analysis of the density", "program": "our DFT code", "known_error": "In our tests on over 100 crystals, our DFT code's and VASP's mean charges of an element differed by 0.01 e in the median, and by about 0.3 e at most, in perchlorates, where our DFT code's match a calculation with all the electrons."}, "notes": ["A Bader charge is not an oxidation state: in a salt it's usually smaller, and in an alloy it also counts how the atoms share the space.", "Our own script averages the atoms' charges, and gives any maximum of the density on a bond between two like atoms of a non-metal or metalloid to those atoms.", "The remaining notes are on the crystal's structure and ground state.", "The gap in r²SCAN is typically 20 to 30% too narrow, by our tests."], "caution": "The crystal's structure or ground state is in some doubt; see the notes after the results.", "values": {"mean_charges_e": {"Ba": 1.42, "V": 1.88, "N": -1.57}, "mean_basin_volumes_Å3": {"Ba": 25.1, "V": 8.0, "N": 17.5}}, "structure": {"cell": {"a": 5.885, "b": 11.576, "c": 12.997}, "sites": [["Ba", "8f", 0, 0.0557, 0.1457], ["Ba", "8f", 0, 0.1411, 0.5775], ["V", "8f", 0, 0.245, 0.3321], ["N", "8e", 0.25, 0.277, 0.25], ["N", "8f", 0, 0.0961, 0.3658], ["N", "8f", 0, 0.1665, 0.9426]], "relaxed_in": "r²SCAN", "starting_structure": "a guess, made by putting other elements into a known structure and scaling its cell"}, "ground_state": {"method": "r²SCAN", "program": "our DFT code", "energy_above_hull_meV_per_atom": 0, "magnetic_order": "none"}, "notes_on_the_results": {"notes": ["The remaining notes are on the crystal's structure and ground state.", "The crystal's relaxation began in space group C2/c with 24 atoms in the primitive cell, and ended within 0.03 Å of the higher symmetry of space group Cmce.", "Learned potentials relaxed some other structures of this formula and put them higher, and DFT didn't calculate them, so one may still be lower."]}, "run_times": {"this_property": ["Our DFT code, r²SCAN single point with Bader charges (24 atoms, 120 k-points): 20 s on 16 vCPUs (AMD EPYC)."]}}